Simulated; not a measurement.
{"formula": "TaPd5Ag2", "space_group": "I4/mmm", "property": "Bader charges", "method": {"name": "r²SCAN, with Bader's analysis of the density", "program": "our DFT code", "known_error": "In our tests on over 100 crystals, our DFT code's and VASP's mean charges of an element differed by 0.01 e in the median, and by about 0.3 e at most, in perchlorates, where our DFT code's match a calculation with all the electrons."}, "notes": ["Sites are numbered by element in the order of the structure's list, and are given only where an element's atoms differ by 0.05 e or more.", "A Bader charge is not an oxidation state: in a salt it's usually smaller, and in an alloy it also counts how the atoms share the space.", "Our own script averages the atoms' charges, and gives any maximum of the density on a bond between two like atoms of a non-metal or metalloid to those atoms.", "Electrons between the atoms, as in an electride, count as an atom's unless the density has a maximum there.", "The values leave out spin–orbit coupling."], "values": {"mean_charges_e": {"Ta": 1.65, "Pd": -0.35, "Ag": 0.06}, "charges_of_unlike_sites_e": {"Pd1": -0.39, "Pd2": -0.34}, "mean_basin_volumes_Å3": {"Ta": 12.8, "Pd": 16.0, "Ag": 16.1}}, "structure": {"cell": {"a": 3.995, "c": 15.693}, "sites": [["Ta", "2a", 0, 0, 0], ["Pd", "2b", 0, 0, 0.5], ["Pd", "8g", 0, 0.5, 0.1183], ["Ag", "4e", 0, 0, 0.2532]], "relaxed_in": "r²SCAN", "starting_structure": "a guess, made by putting other elements into another crystal's structure, and relaxing or resizing it with learned potentials"}, "ground_state": {"method": "r²SCAN", "program": "our DFT code", "energy_above_hull_meV_per_atom": 0, "magnetic_order": "none"}, "run_times": {"this_property": ["Our DFT code, r²SCAN single point with Bader charges (8 atoms, 800 k-points): 22 s on 4 vCPUs (AMD EPYC)."]}}